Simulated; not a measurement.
{"formula": "K2PoCl8", "space_group": "C2/m", "property": "band gap", "method": {"name": "HSE06, without phonons or spin–orbit coupling, but for the values that name the coupling", "program": "dft", "known_error": "We have no test against measurement on compounds of Po or At, and in our tests on 56 of Tl, Pb or Bi, HSE06 without spin–orbit coupling missed the measured gap by 0.5 eV on average, and was usually too wide."}, "notes": ["HSE06's band edges were sought on its k-mesh, at points where the ground state's bands lie at or near their edges, and where its own levels pointed to a narrower gap. So a place that symmetry doesn't fix is usually taken from those bands, and is only rough.", "The change that spin–orbit coupling makes to the gap is from HSE06 made self-consistent with it.", "In our tests on 16 gaps under 4 eV, HSE06 with the coupling was 0.2 eV narrower than measured on average, and it can be 1 eV narrower in an ionic crystal.", "Coordinates of k are in the reciprocal axes of the conventional cell.", "The remaining notes are on the crystal's structure and ground state.", "Nearly all the compounds of Po from which the hull is built are copies of like elements' compounds, so a missing competing phase is likelier than usual."], "structure": {"cell": {"a": 11.398, "b": 9.023, "c": 7.794, "beta": 115.71}, "sites": [["K", "4i", 0.2623, 0, 0.6219], ["Po", "2a", 0, 0, 0], ["Cl", "4i", 0.2245, 0, 0.9861], ["Cl", "4i", 0.4224, 0, 0.3671], ["Cl", "8j", 0.085, 0.1983, 0.2711]], "relaxed_in": "r²SCAN+rVV10", "starting_structure": "a guess, made by putting other elements into another crystal's structure, with its cell estimated from like compounds, by learned potentials and a fit to DFT's volumes"}, "values": {"band_gap_eV": 4.1, "gap_type": "indirect, but nearly direct", "valence_top_at": "zone-boundary point k = (0, 0, 0.5)", "conduction_bottom_at": "near k = (0.34, 0, −0.41)", "least_direct_gap_eV": 4.11, "least_direct_gap_at": "near k = (0.34, 0, −0.41)", "band_gap_with_spin_orbit_eV": 3.18, "least_direct_gap_with_spin_orbit_eV": 3.21}, "ground_state": {"method": "r²SCAN+rVV10", "program": "dft", "energy_above_hull_meV_per_atom": 52, "band_gap_eV": 3.24, "band_gap_with_spin_orbit_eV": 2.64, "magnetic_order": "none"}, "notes_on_the_results": {"notes": ["At their nearest, the two edges' k-points lie 0.26 Å⁻¹ apart."]}, "run_times": {"this_property": ["HSE06 single point with band energies, 2 runs (11 atoms): 23 s (12 k-points, bands at 4 k-points) and 31 s (18 k-points, bands at 7 k-points) on 16 vCPUs (Intel Xeon).", "HSE06+SOC single point with band energies (11 atoms, 12 k-points, bands at 4 k-points): 3.9 min on 16 vCPUs (AMD EPYC).", "Together these used 77 vCPU-minutes."]}}